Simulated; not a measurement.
{"series": "Vacancies, alone or with a guest, diffusing along the coincidence interface of B20 CoSi(001) with N-terminated TiN(111)", "what_changes": "the moving element", "about": "These values are gathered from the members' own records, and the series may have further members that aren't given here. A pair of members is compared in the methods that have both. The methods disagree on it if two put it in opposite orders, each by more than any stated margin, and it's otherwise too close to tell if one is within that margin. Signs are counted likewise. A percentage is null where the mean size is within the margin. Agreement between methods doesn't show that they're right.", "quantities": [{"quantity": "migration barrier in the easiest direction, in eV", "methods_and_checks": ["r²SCAN forms and saddles in the DFT code, from a learned potential's search, with the other methods as single points on those structures, scaled to their own lattices. They're at 0 K, with one defect in a small periodic cell. Each migration barrier counts from the lowest state in its own cell, so an interface that binds the mover can have a higher one than the crystal and still carry more. A migration barrier leaves out the cost of forming the defect. Antisites weren't sought beside a guest, while one of the host's own defects stands for any small group that was found with that atom less or more. Guests weren't tried inside the liner or cap. This sort missed its lab check, of activation energies along wires' interfaces. Differences between liners or caps were off by 0.39 eV, or 128% of their measured size. Real liners and caps are often amorphous, and ours are crystals."], "members": [{"member": "the Si vacancy", "note": "At the interface its lowest form is Co on Si and an empty site of Co, which in r²SCAN is 0.06 eV under the lowest listed one with no antisite. For the Si vacancy, at the interface: in r²SCAN, the cell without the defect is magnetic, which may be an artefact. For the Si vacancy, at the interface: the final single point at its lowest form is magnetic, which lowers it by 0.97 eV in r²SCAN, and it wasn't relaxed in that state. For the Si vacancy, at the interface: the final single point at its highest point along [100] is magnetic, which lowers it by 0.83 eV in r²SCAN, and it wasn't relaxed in that state. r²SCAN gives CoSi moments here that are probably that functional's error, and which have moved its values at such interfaces by up to about 30%. So the other methods are the better guide.", "r²SCAN": 1.32, "PBEsol": 1.35, "RPBE": 1.08}, {"member": "the Co vacancy", "note": "For the Co vacancy, at the interface: in r²SCAN, the cell without the defect is magnetic, which may be an artefact. For the Co vacancy, at the interface: the final single point at its lowest form is magnetic, which lowers it by 0.67 eV in r²SCAN, and it wasn't relaxed in that state. For the Co vacancy, at the interface: the final single point at its highest point along [100] is magnetic, which lowers it by 0.56 eV in r²SCAN, and it wasn't relaxed in that state. r²SCAN gives CoSi moments here that are probably that functional's error, and which have moved its values at such interfaces by up to about 30%. So the other methods are the better guide.", "r²SCAN": 2.12, "PBEsol": 2.03, "RPBE": 1.78}], "agreement": {"margin": 0.05, "all methods": {"on_each_member's_sign": {"agree": 2, "disagree": 0}, "on_each_pair's_order": {"agree": 1, "disagree": 0}}, "PBEsol against r²SCAN": {"on_each_member's_sign": {"agree": 2, "disagree": 0}, "on_each_pair's_order": {"agree": 1, "disagree": 0}, "mean_difference": -0.03, "mean_absolute_difference_as_percent_of_the_mean_size": 3.5, "mean_absolute_difference_in_changes_between_members_as_percent_of_their_mean_size": 15.0}, "RPBE against r²SCAN": {"on_each_member's_sign": {"agree": 2, "disagree": 0}, "on_each_pair's_order": {"agree": 1, "disagree": 0}, "mean_difference": -0.29, "mean_absolute_difference_as_percent_of_the_mean_size": 16.9, "mean_absolute_difference_in_changes_between_members_as_percent_of_their_mean_size": 12.5}}}, {"quantity": "segregation energy of the lowest state, in eV (negative where it's bound)", "methods_and_checks": ["r²SCAN forms and saddles in the DFT code, from a learned potential's search, with the other methods as single points on those structures, scaled to their own lattices. They're at 0 K, with one defect in a small periodic cell. Each migration barrier counts from the lowest state in its own cell, so an interface that binds the mover can have a higher one than the crystal and still carry more. A migration barrier leaves out the cost of forming the defect. Antisites weren't sought beside a guest, while one of the host's own defects stands for any small group that was found with that atom less or more. Guests weren't tried inside the liner or cap. This sort missed its lab check, of activation energies along wires' interfaces. Differences between liners or caps were off by 0.39 eV, or 128% of their measured size. Real liners and caps are often amorphous, and ours are crystals. "], "members": [{"member": "the Si vacancy", "note": "At the interface its lowest form is Co on Si and an empty site of Co, which in r²SCAN is 0.06 eV under the lowest listed one with no antisite. For the Si vacancy, at the interface: in r²SCAN, the cell without the defect is magnetic, which may be an artefact. For the Si vacancy, at the interface: the final single point at its lowest form is magnetic, which lowers it by 0.97 eV in r²SCAN, and it wasn't relaxed in that state. For the Si vacancy, at the interface: the final single point at its highest point along [100] is magnetic, which lowers it by 0.83 eV in r²SCAN, and it wasn't relaxed in that state. For the Si vacancy, in the perfect crystal: the final single point at its lowest form is magnetic, which lowers it by 0.19 eV in r²SCAN, and it wasn't relaxed in that state. For the Si vacancy, in the perfect crystal: the final single point at its highest point in any direction is magnetic, which lowers it by 0.16 eV in r²SCAN, and it wasn't relaxed in that state. r²SCAN gives CoSi moments here that are probably that functional's error, and which have moved its values at such interfaces by up to about 30%. So the other methods are the better guide.", "r²SCAN": -1.14, "PBEsol": -1.22, "RPBE": -0.95}, {"member": "the Co vacancy", "note": "For the Co vacancy, at the interface: in r²SCAN, the cell without the defect is magnetic, which may be an artefact. For the Co vacancy, at the interface: the final single point at its lowest form is magnetic, which lowers it by 0.67 eV in r²SCAN, and it wasn't relaxed in that state. For the Co vacancy, at the interface: the final single point at its highest point along [100] is magnetic, which lowers it by 0.56 eV in r²SCAN, and it wasn't relaxed in that state. For the Co vacancy, in the perfect crystal: the final single point at its highest point in any direction may be in another electronic state than the one that was relaxed, or differ by its mesh. Its largest force is 0.56 eV/Å. r²SCAN gives CoSi moments here that are probably that functional's error, and which have moved its values at such interfaces by up to about 30%. So the other methods are the better guide.", "r²SCAN": -0.82, "PBEsol": -0.82, "RPBE": -0.75}], "agreement": {"margin": 0.05, "all methods": {"on_each_member's_sign": {"agree": 2, "disagree": 0}, "on_each_pair's_order": {"agree": 1, "disagree": 0}}, "PBEsol against r²SCAN": {"on_each_member's_sign": {"agree": 2, "disagree": 0}, "on_each_pair's_order": {"agree": 1, "disagree": 0}, "mean_difference": -0.04, "mean_absolute_difference_as_percent_of_the_mean_size": 4.1, "mean_absolute_difference_in_changes_between_members_as_percent_of_their_mean_size": 25.0}, "RPBE against r²SCAN": {"on_each_member's_sign": {"agree": 2, "disagree": 0}, "on_each_pair's_order": {"agree": 1, "disagree": 0}, "mean_difference": 0.13, "mean_absolute_difference_as_percent_of_the_mean_size": 13.3, "mean_absolute_difference_in_changes_between_members_as_percent_of_their_mean_size": 37.5}}}, {"quantity": "migration barrier in the easiest direction less the perfect crystal's, in eV", "methods_and_checks": ["r²SCAN forms and saddles in the DFT code, from a learned potential's search, with the other methods as single points on those structures, scaled to their own lattices. They're at 0 K, with one defect in a small periodic cell. Each migration barrier counts from the lowest state in its own cell, so an interface that binds the mover can have a higher one than the crystal and still carry more. A migration barrier leaves out the cost of forming the defect. Antisites weren't sought beside a guest, while one of the host's own defects stands for any small group that was found with that atom less or more. Guests weren't tried inside the liner or cap. This sort missed its lab check, of activation energies along wires' interfaces. Differences between liners or caps were off by 0.39 eV, or 128% of their measured size. Real liners and caps are often amorphous, and ours are crystals."], "members": [{"member": "the Si vacancy", "note": "At the interface its lowest form is Co on Si and an empty site of Co, which in r²SCAN is 0.06 eV under the lowest listed one with no antisite. For the Si vacancy, at the interface: in r²SCAN, the cell without the defect is magnetic, which may be an artefact. For the Si vacancy, at the interface: the final single point at its lowest form is magnetic, which lowers it by 0.97 eV in r²SCAN, and it wasn't relaxed in that state. For the Si vacancy, at the interface: the final single point at its highest point along [100] is magnetic, which lowers it by 0.83 eV in r²SCAN, and it wasn't relaxed in that state. For the Si vacancy, in the perfect crystal: the final single point at its lowest form is magnetic, which lowers it by 0.19 eV in r²SCAN, and it wasn't relaxed in that state. For the Si vacancy, in the perfect crystal: the final single point at its highest point in any direction is magnetic, which lowers it by 0.16 eV in r²SCAN, and it wasn't relaxed in that state. r²SCAN gives CoSi moments here that are probably that functional's error, and which have moved its values at such interfaces by up to about 30%. So the other methods are the better guide.", "r²SCAN": 0.25, "PBEsol": 0.31, "RPBE": 0.16}, {"member": "the Co vacancy", "note": "For the Co vacancy, at the interface: in r²SCAN, the cell without the defect is magnetic, which may be an artefact. For the Co vacancy, at the interface: the final single point at its lowest form is magnetic, which lowers it by 0.67 eV in r²SCAN, and it wasn't relaxed in that state. For the Co vacancy, at the interface: the final single point at its highest point along [100] is magnetic, which lowers it by 0.56 eV in r²SCAN, and it wasn't relaxed in that state. For the Co vacancy, in the perfect crystal: the final single point at its highest point in any direction may be in another electronic state than the one that was relaxed, or differ by its mesh. Its largest force is 0.56 eV/Å. r²SCAN gives CoSi moments here that are probably that functional's error, and which have moved its values at such interfaces by up to about 30%. So the other methods are the better guide.", "r²SCAN": -1.27, "PBEsol": -1.27, "RPBE": -1.24}], "agreement": {"margin": 0.05, "all methods": {"on_each_member's_sign": {"agree": 2, "disagree": 0}, "on_each_pair's_order": {"agree": 1, "disagree": 0}}, "PBEsol against r²SCAN": {"on_each_member's_sign": {"agree": 2, "disagree": 0}, "on_each_pair's_order": {"agree": 1, "disagree": 0}, "mean_difference": 0.03, "mean_absolute_difference_as_percent_of_the_mean_size": 3.9, "mean_absolute_difference_in_changes_between_members_as_percent_of_their_mean_size": 3.9}, "RPBE against r²SCAN": {"on_each_member's_sign": {"agree": 2, "disagree": 0}, "on_each_pair's_order": {"agree": 1, "disagree": 0}, "mean_difference": -0.03, "mean_absolute_difference_as_percent_of_the_mean_size": 7.9, "mean_absolute_difference_in_changes_between_members_as_percent_of_their_mean_size": 7.9}}}, {"quantity": "activation energy of that mover's dilute flux in the easiest direction less the perfect crystal's, in eV (with the segregation energy counted)", "methods_and_checks": ["r²SCAN forms and saddles in the DFT code, from a learned potential's search, with the other methods as single points on those structures, scaled to their own lattices. They're at 0 K, with one defect in a small periodic cell. Each migration barrier counts from the lowest state in its own cell, so an interface that binds the mover can have a higher one than the crystal and still carry more. A migration barrier leaves out the cost of forming the defect. Antisites weren't sought beside a guest, while one of the host's own defects stands for any small group that was found with that atom less or more. Guests weren't tried inside the liner or cap. This sort missed its lab check, of activation energies along wires' interfaces. Differences between liners or caps were off by 0.39 eV, or 128% of their measured size. Real liners and caps are often amorphous, and ours are crystals. "], "members": [{"member": "the Si vacancy", "note": "At the interface its lowest form is Co on Si and an empty site of Co, which in r²SCAN is 0.06 eV under the lowest listed one with no antisite. For the Si vacancy, at the interface: in r²SCAN, the cell without the defect is magnetic, which may be an artefact. For the Si vacancy, at the interface: the final single point at its lowest form is magnetic, which lowers it by 0.97 eV in r²SCAN, and it wasn't relaxed in that state. For the Si vacancy, at the interface: the final single point at its highest point along [100] is magnetic, which lowers it by 0.83 eV in r²SCAN, and it wasn't relaxed in that state. For the Si vacancy, in the perfect crystal: the final single point at its lowest form is magnetic, which lowers it by 0.19 eV in r²SCAN, and it wasn't relaxed in that state. For the Si vacancy, in the perfect crystal: the final single point at its highest point in any direction is magnetic, which lowers it by 0.16 eV in r²SCAN, and it wasn't relaxed in that state. r²SCAN gives CoSi moments here that are probably that functional's error, and which have moved its values at such interfaces by up to about 30%. So the other methods are the better guide.", "r²SCAN": -0.89, "PBEsol": -0.91, "RPBE": -0.79}, {"member": "the Co vacancy", "note": "For the Co vacancy, at the interface: in r²SCAN, the cell without the defect is magnetic, which may be an artefact. For the Co vacancy, at the interface: the final single point at its lowest form is magnetic, which lowers it by 0.67 eV in r²SCAN, and it wasn't relaxed in that state. For the Co vacancy, at the interface: the final single point at its highest point along [100] is magnetic, which lowers it by 0.56 eV in r²SCAN, and it wasn't relaxed in that state. For the Co vacancy, in the perfect crystal: the final single point at its highest point in any direction may be in another electronic state than the one that was relaxed, or differ by its mesh. Its largest force is 0.56 eV/Å. r²SCAN gives CoSi moments here that are probably that functional's error, and which have moved its values at such interfaces by up to about 30%. So the other methods are the better guide.", "r²SCAN": -2.09, "PBEsol": -2.09, "RPBE": -1.99}], "agreement": {"margin": 0.05, "all methods": {"on_each_member's_sign": {"agree": 2, "disagree": 0}, "on_each_pair's_order": {"agree": 1, "disagree": 0}}, "PBEsol against r²SCAN": {"on_each_member's_sign": {"agree": 2, "disagree": 0}, "on_each_pair's_order": {"agree": 1, "disagree": 0}, "mean_difference": -0.01, "mean_absolute_difference_as_percent_of_the_mean_size": 0.7, "mean_absolute_difference_in_changes_between_members_as_percent_of_their_mean_size": 1.7}, "RPBE against r²SCAN": {"on_each_member's_sign": {"agree": 2, "disagree": 0}, "on_each_pair's_order": {"agree": 1, "disagree": 0}, "mean_difference": 0.1, "mean_absolute_difference_as_percent_of_the_mean_size": 6.7, "mean_absolute_difference_in_changes_between_members_as_percent_of_their_mean_size": 0.0}}}]}